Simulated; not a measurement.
{"formula": "Ca11AlP9", "space_group": "Iba2", "property": "effective masses", "method": {"name": "r²SCAN without spin–orbit coupling or phonons, as the bare bands' conductivity masses, averaged over each edge's carriers at 300 K", "program": "The DFT code and BoltzTraP2 26.3.1", "known_error": "In our tests against HSE06 with spin–orbit coupling, r²SCAN's mean masses were 8% off for the electrons of 12 semiconductors and 13% off for the holes of nine, which were mostly too light."}, "notes": ["A carrier's mass is the harmonic mean over directions.", "The distance to the next band is the least at one k-point, among the states within 0.1 eV of the edge.", "Coordinates of k are in the reciprocal axes of the conventional cell.", "The remaining notes are on the crystal's structure and ground state.", "The gap in r²SCAN is typically 20 to 30% too narrow, by our tests."], "structure": {"cell": {"a": 10.83, "b": 11.634, "c": 15.239}, "sites": [["Ca", "4a", 0, 0, 0], ["Ca", "8c", 0.0794, 0.277, 0.0242], ["Ca", "8c", 0.0947, 0.2752, 0.3395], ["Ca", "8c", 0.1559, 0.1815, 0.6798], ["Ca", "8c", 0.182, 0.4479, 0.5543], ["Ca", "8c", 0.1851, 0.4472, 0.8118], ["Al", "4a", 0, 0, 0.2805], ["P", "4b", 0, 0.5, 0.4314], ["P", "8c", 0.0298, 0.4072, 0.1844], ["P", "8c", 0.1283, 0.1133, 0.1818], ["P", "8c", 0.1353, 0.1307, 0.8633], ["P", "8c", 0.1716, 0.1791, 0.5011]], "relaxed_in": "r²SCAN", "starting_structure": "a guess, made by putting other elements into another crystal's structure, and relaxing or resizing it with learned potentials"}, "values": {"electron_mass_mₑ": 1.7, "electron_masses_by_direction_mₑ": {"along b": 0.93, "along c": 1.7, "along a": 20}, "electron_density_of_states_mass_mₑ": 4.0, "effective_density_of_conduction_states_at_300_K_per_cm3": 2e+20, "conduction_bottom_at": "near k = (0, 0.57, 0)", "distance_to_the_next_conduction_band_eV": 0.02, "hole_mass_mₑ": 0.57, "hole_masses_by_direction_mₑ": {"along a": 0.36, "along c": 0.57, "along b": 1.2}, "hole_density_of_states_mass_mₑ": 0.57, "effective_density_of_valence_states_at_300_K_per_cm3": 1.1e+19, "valence_top_at": "Γ", "distance_to_the_next_valence_band_eV": 0.07}, "ground_state": {"method": "r²SCAN", "program": "dft", "energy_above_hull_meV_per_atom": 0, "magnetic_order": "none"}, "run_times": {"this_property": ["r²SCAN single point with band energies, 7 runs (42 atoms, 16 k-points): from 9 s (bands at 1 k-point) to 9.3 min (bands at 320 k-points) on 16 vCPUs, summing to 24 min.", "BoltzTraP2, band interpolation and Boltzmann transport (42 atoms, 11 bands, 481 irreducible k-points): 12 s on 4 vCPUs (AMD EPYC).", "Together these used 6.4 vCPU-hours."]}}